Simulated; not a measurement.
{"film": "amorphous In–Ga–Zn oxide (In:Ga:Zn = 4:2:3)", "defect": "an added N₂ molecule", "series": "N₂ molecules in amorphous In–Ga–Zn oxide (In:Ga:Zn = 4:2:3), from site to site", "method": "Plane-wave PAW DFT in our DFT code, at the one k-point (¼, ¼, ¼) and at the film's own fixed lattice. r²SCAN found the structures, with the middle of a smooth cutoff at 330 eV in the searches and then at 540 eV. HSE06, DD-PBE0 and HISS are single points at those structures, at 510 eV. DD-PBE0 has 1/ε∞ = 0.267 of exact exchange, by the film's calculated ε∞, and HISS is a double range-separated hybrid. An even number of electrons was relaxed without spin, and then tested for a lower magnetic state in r²SCAN, but not in the hybrids. \"HSE06, relaxed\" is no single point, but has each structure converged again in HSE06. At each charge DFT relaxed starting structures about the site. Where a first round of those gave a form of the wanted sort, with an even number of electrons, a learned potential proposed more. The lowest form of that sort was taken, which needn't be the lowest in the cell. Where hops were searched, it then settled, step by step, into any lower minimum that it reaches with its charge kept, either over less than 0.2 eV or, if that minimum is no hop away, by a way no higher than its lowest hop. The film wasn't annealed about it. Only whole, neutral N₂ was searched. The first starts lay within about 3.5 Å of the chosen O, and were followed wherever they relaxed to. No dispersion correction was added, which would lower a molecule's energy in the film. Its turning and rattling are treated as harmonic vibrations, which is crude in a wide void. A hop moves the defect by over 1.5 Å, or changes which anions are bonded to each other. It keeps its charge all the way, and in r²SCAN has a barrier back of at least 0.15 eV. Ways on which the charge leaves for a band weren't aimed at, and don't count. A hop may only cross the void that it's in, and leaving that can take several times as much, so the lowest doesn't show how mobile it is. It starts beside its cell's widest void, so the barriers to leaving that are probably higher than those between narrower places. A hop's barrier is r²SCAN's highest saddle over the start, with no zero-point energy or correction for images. Where it has several, those within 0.1 eV of that one were tested too, and some lower ones, as where its prefactor is large. Its rate adds the waiting time over any of them that lengthens the wait by a quarter or more in some method. An untested one may still be the slowest. A rate is along that one way, and counts no time in any minimum but the start. A hop's end may fall further. A single hop may be undone, so these aren't the activation energies of diffusion. Climbing-image nudged elastic bands (NEBs) ran towards the likeliest neighbouring minima. A saddle was sought at each hump, and any that converged was relaxed down both sides, until saddles, or NEBs with no hump, joined the two ends, or a few rounds had run. The lowest hops found are given, with each sort of end in turn. Rates are from harmonic transition-state theory with quantum modes and no thermal expansion, times Skodje and Truhlar's tunnelling factor for a parabolic barrier. A prefactor is one saddle's rate divided by exp(−barrier/kT), so it includes the zero-point energy, which the barrier leaves out. Every method's rate has r²SCAN's prefactor, in which any other mode within 15 cm⁻¹ of zero counts as 15. The modes are the whole cell's, at the lower cutoff. Structures and charges are r²SCAN's. A way that was still unjoined after a few rounds of NEBs was dropped, unless those put it under every joined hop, in which case more were run. In, Ga and Zn count as bonded to O, F or N within 2.65, 2.35 and 2.5 Å, and to Cl within 0.35 more. Two anions are bonded within 2.1 Å, or 2.3 with Cl. A metal's count of O leaves out an added O₂. Its bond to O is broken or made if it passes that length by 0.15 Å on both sides.", "film's_making": "The film is modelled by 6 cubic, periodic and stoichiometric cells of 168 atoms, with no surface and no hydrogen of their own. A learned potential cooled each from a melt, at 10 K/ps from 1,900 to 700 K, at no pressure. 2 more of this film's cells were dropped for beginning to crystallise. r²SCAN relaxed the cells to zero pressure, though a cube keeps a shear stress of about 1 GPa, and aged them: it put a vacancy (neutral, and +2) or a proton at each O, or a hydride beside each metal atom, relaxed, undid that and relaxed again, and kept any form that was over 0.04 eV lower with no O–O or metal–metal bond. A wider search can still find lower ones. A sputtered or ALD film isn't made so, and its structure may differ.", "known_errors": "At 14 sites of seven such defects in two compositions, r²SCAN's search was repeated with about twice the starts and paths. Two, of F and Cl in an O's place, found lower starts and hadn't ended. Of the others' 14 lowest barriers, eight stayed within 0.05 eV, and six fell, by 3 to 23%, so a lower hop is often missed. Converged again in cells four times as large, in r²SCAN at the lower cutoff, 13 barriers moved by 0.06 eV (root mean square; 4% of their mean), and one of them by about 20%. Another, which moves 26 atoms, didn't converge there. At the same structures, 94 r²SCAN barriers, none of them O₂'s, differed in VASP by 0.05 eV (root mean square; 4% of their mean), and the oxide ion's by 9%. Against the RPA at the same structures, 131 barriers of F, Cl, N₂ and the oxide ion differed by 8% in r²SCAN, 4% in HSE06, 5% in DD-PBE0 and 14% in HISS (root mean squares, over their mean of 1.3 eV). These defects' prefactors weren't tested, and nor was the harmonic approximation.", "lab_check": "We know of no measured barrier or rate that is surely this defect's, so these values are unchecked.", "cell": {"atoms": "In32 Ga16 Zn24 O96", "side_Å": 12.96, "film's_density_g/cm³": 6.04}, "site": "cell 4, site 94, an O that was chosen beside its cell's widest void", "charges": [{"charge": "0", "start": {"it_is": "an N₂ molecule", "bonds": ["N–N at 1.098 Å"], "its_anions": [{"atom": "N", "its_metals_(and_how_many_O_each_has)": "none", "Bader_charge_e": -0.1}, {"atom": "N", "its_metals_(and_how_many_O_each_has)": "none", "Bader_charge_e": 0.0}]}, "search": "12 relaxations at neighbouring places, 13 NEBs and 7 saddles, some of which may be the same", "hops": [{"hop": "N₂ moves to another place", "its_move_Å": 5.33, "saddles_on_the_way": 1, "film's_change": {"furthest_move": "N by 6.02 Å", "move_over_0.5_Å": "2 N and 1 O"}, "saddle": {"its_unstable_mode_moves_most": "N", "bonds": ["N–N at 1.100 Å"], "its_anions": [{"atom": "N", "its_metals_(and_how_many_O_each_has)": "none", "Bader_charge_e": -0.1}, {"atom": "N", "its_metals_(and_how_many_O_each_has)": "none", "Bader_charge_e": -0.04}], "atoms_within_3.5_Å_of_the_moving_N_xyz": "N 0.00 0.00 0.00; N -0.01 -0.36 -1.04; Ga -2.02 0.85 1.03; O -2.10 1.31 -0.70; In 0.88 -2.33 1.04; O 2.00 -1.74 -0.69; O 1.72 1.59 -1.48; In -0.55 2.28 -1.71; O -0.69 -2.81 -0.32; Ga 2.59 -0.09 -1.37; O -2.22 -0.86 1.73; O 0.51 -0.98 2.75; O -0.96 1.82 2.26; Zn -0.73 -2.53 -2.23; Zn 0.68 1.07 3.24", "imaginary_wavenumber_cm⁻¹": 76}, "end": {"it_is": "an N₂ molecule", "bonds": ["N–N at 1.097 Å"], "its_anions": [{"atom": "N", "its_metals_(and_how_many_O_each_has)": "none", "Bader_charge_e": -0.1}, {"atom": "N", "its_metals_(and_how_many_O_each_has)": "none", "Bader_charge_e": -0.01}]}, "end_over_the_start_eV": {"r²SCAN": 0.15, "HSE06": 0.11, "DD-PBE0": 0.1, "HISS": 0.04, "HSE06, relaxed": 0.11}, "barrier_eV": {"r²SCAN": 2.4, "HSE06": 2.43, "DD-PBE0": 2.44, "HISS": 2.56, "HSE06, relaxed": 2.43}, "barrier's_range_across_methods": {"eV": 0.16, "percent_of_their_mean": 6}, "zero-point_change_eV": -0.01, "rates": {"100 °C": {"prefactor_THz": 36.0, "log10_of_the_rate_per_second": {"r²SCAN": -18.9, "HSE06": -19.3, "DD-PBE0": -19.5, "HISS": -21.0, "HSE06, relaxed": -19.3}, "range_in_decades": 2.1}, "250 °C": {"prefactor_THz": 35.0, "log10_of_the_rate_per_second": {"r²SCAN": -9.6, "HSE06": -9.9, "DD-PBE0": -10.0, "HISS": -11.1, "HSE06, relaxed": -9.9}, "range_in_decades": 1.5}, "400 °C": {"prefactor_THz": 35.0, "log10_of_the_rate_per_second": {"r²SCAN": -4.5, "HSE06": -4.7, "DD-PBE0": -4.8, "HISS": -5.6, "HSE06, relaxed": -4.7}, "range_in_decades": 1.2}}}], "barriers_of_the_other_hops_that_were_found,_in_r²SCAN_at_the_lower_cutoff_eV": [3.07, 3.92]}], "note_on_the_runs": "A run of rough relaxations has up to four, with the time of all and the steps of the longest.", "run_times": ["rough r²SCAN relaxations of a search, in our DFT code, 3 runs (170 atoms): 783 to 895 s each on 4 vCPUs (AMD EPYC).", "rough r²SCAN bands, with their saddles and descents, in our DFT code, 13 runs (170 atoms): 204 to 6,374 s each on 4 vCPUs (AMD EPYC, Intel Xeon).", "r²SCAN saddle search and single point, in our DFT code (170 atoms): 351 s on 8 vCPUs (Intel Xeon).", "single points in HSE06, DD-PBE0, HISS, with the search for lower states, in our DFT code (170 atoms): 47 s on one H100.", "HSE06 saddle search and single point, in our DFT code (170 atoms): 40 s on one H100.", "r²SCAN relaxation and single point, in our DFT code (170 atoms): 526 s on 8 vCPUs (Intel Xeon).", "single points in HSE06, DD-PBE0, HISS, with the search for lower states, in our DFT code (170 atoms): 758 s on 16 vCPUs (AMD EPYC).", "HSE06 relaxation and single point, in our DFT code (170 atoms): 380 s on 16 vCPUs (AMD EPYC).", "the whole cell's rough r²SCAN force constants, by finite differences, in our DFT code, 2 runs (170 atoms): 208 to 225 s each on one H100."]}